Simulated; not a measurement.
{"formula": "YAgP2S6", "space_group": "P-31c", "property": "Bader charges", "method": {"name": "r²SCAN+rVV10, with Bader's analysis of the density", "program": "our DFT code", "known_error": "In our tests on over 100 crystals, our DFT code's and VASP's mean charges of an element differed by 0.01 e in the median, and by about 0.3 e at most, in perchlorates, where our DFT code's match a calculation with all the electrons."}, "notes": ["A Bader charge is not an oxidation state: in a salt it's usually smaller, and in an alloy it also counts how the atoms share the space.", "Our own script averages the atoms' charges, and gives any maximum of the density on a bond between two like atoms of a non-metal or metalloid to those atoms.", "The remaining notes are on the crystal's structure and ground state.", "r²SCAN+rVV10 puts Cu's and Ag's filled d levels too high, so such a compound's gap is typically 0.6 to 1.1 eV too narrow, and can close."], "structure": {"cell": {"a": 6.312, "c": 13.005}, "sites": [["Ag", "2c", "1/3", "2/3", 0.25], ["Y", "2a", 0, 0, 0.25], ["P", "4f", "1/3", "2/3", 0.664], ["S", "12i", 0.0289, 0.3555, 0.6193]], "relaxed_in": "r²SCAN+rVV10", "starting_structure": "a guess, made by putting other elements into another crystal's structure, and relaxing or resizing it with learned potentials"}, "values": {"mean_charges_e": {"Ag": 0.44, "Y": 2.03, "P": 1.34, "S": -0.86}, "mean_basin_volumes_Å3": {"Ag": 19.2, "Y": 14.5, "P": 10.9, "S": 28.1}}, "ground_state": {"method": "r²SCAN+rVV10", "program": "our DFT code", "energy_above_hull_meV_per_atom": 3, "magnetic_order": "none"}, "run_times": {"this_property": ["Our DFT code, r²SCAN+rVV10 single point with Bader charges (20 atoms, 108 k-points): 12 s on 16 vCPUs (AMD EPYC)."]}}